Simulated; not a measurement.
{"series": "Adsorption of compounds of Al on hydroxylated rutile SnO₂(110), with 4.7 terminal OH and 4.7 bridging OH per nm², beyond DFT", "what_changes": "the ligands", "about": "These values are gathered from the members' own records, and the series may have further members that aren't given here. A pair of members is compared in the methods that have both. The methods disagree on it if two put it in opposite orders, each by more than any stated margin, and it's otherwise too close to tell if one is within that margin. Signs are counted likewise. A percentage is null where the mean size is within the margin. Agreement between methods doesn't show that they're right.", "quantities": [{"quantity": "adsorption energy, in eV", "methods_and_checks": ["Plane-wave PAW DFT, with one adsorbate in a periodic slab's cell. A learned potential proposed the poses, r²SCAN+rVV10 relaxed the best, and the other functionals took its lowest structure, which they relaxed again on metals and left as it was elsewhere, so another form may be lower in them. Each value is for the lowest structure found in which the adsorbate stays whole, counted from the clean slab and the free adsorbate, and is negative for binding. A member that reacted in every start, or in effect in its lowest structure, is missing. Reactions weren't searched for and no barrier was calculated, so a member with no remark on a lower product may be only metastable too. Members can also differ in their cell, as each one's coverage shows, and unlike surfaces in their slab's thickness and in how fully they're ended. The methods beyond DFT are single points on r²SCAN+rVV10's structures. The RPA takes the whole slab and PBEsol's orbitals, and rSE adds renormalised single excitations. A CCSD(T)-corrected value is RPA+rSE's on the slab, or failing that r²SCAN+rVV10's, plus CCSD(T)'s difference from it on a capped cluster."], "members": [{"member": "AlCl3", "note": "0.8 per nm²; Al bonded to the surface's O at 1.78 Å, hydrogen-bonded, with 1 O–H bond of the slab opened; counted from the monomer, though its vapour can be largely dimers; in r²SCAN+rVV10 its class is unchecked against measurements; in RPA+rSE its class is unchecked against measurements", "RPA+rSE": -2.08, "RPA": -2.01, "r²SCAN+rVV10": -2.27, "rev-vdW-DF2": -1.93, "RPBE-D3": -1.77, "HSE06-D3": -2.45, "ωB97M-V": -2.3}, {"member": "AlMe2Cl", "note": "0.8 per nm²; Al bonded to the surface's O at 1.85 Å, hydrogen-bonded, with 1 O–H bond of the slab opened; counted from the monomer, though its vapour can be largely dimers; the search also met a lower product of a reaction, at -2.64 eV in r²SCAN+rVV10; that product may have a partly filled band, so its energy may depend more than usual on the coverage; in r²SCAN+rVV10 its class is unchecked against measurements; its own record has a doubt; in RPA+rSE its class is unchecked against measurements", "RPA+rSE": -1.77, "RPA": -1.59, "r²SCAN+rVV10": -1.87, "rev-vdW-DF2": -1.59, "RPBE-D3": -1.48, "HSE06-D3": -1.97, "ωB97M-V": -1.87}], "agreement": {"margin": 0.05, "all methods": {"on_each_member's_sign": {"agree": 2, "disagree": 0}, "on_each_pair's_order": {"agree": 1, "disagree": 0}}, "RPA against RPA+rSE": {"on_each_member's_sign": {"agree": 2, "disagree": 0}, "on_each_pair's_order": {"agree": 1, "disagree": 0}, "mean_difference": 0.125, "mean_absolute_difference_as_percent_of_the_mean_size": 6.5, "mean_absolute_difference_in_changes_between_members_as_percent_of_their_mean_size": 35.5}, "r²SCAN+rVV10 against RPA+rSE": {"on_each_member's_sign": {"agree": 2, "disagree": 0}, "on_each_pair's_order": {"agree": 1, "disagree": 0}, "mean_difference": -0.145, "mean_absolute_difference_as_percent_of_the_mean_size": 7.5, "mean_absolute_difference_in_changes_between_members_as_percent_of_their_mean_size": 29.0}, "rev-vdW-DF2 against RPA+rSE": {"on_each_member's_sign": {"agree": 2, "disagree": 0}, "on_each_pair's_order": {"agree": 1, "disagree": 0}, "mean_difference": 0.165, "mean_absolute_difference_as_percent_of_the_mean_size": 8.6, "mean_absolute_difference_in_changes_between_members_as_percent_of_their_mean_size": 9.7}, "RPBE-D3 against RPA+rSE": {"on_each_member's_sign": {"agree": 2, "disagree": 0}, "on_each_pair's_order": {"agree": 1, "disagree": 0}, "mean_difference": 0.3, "mean_absolute_difference_as_percent_of_the_mean_size": 15.6, "mean_absolute_difference_in_changes_between_members_as_percent_of_their_mean_size": 6.5}, "HSE06-D3 against RPA+rSE": {"on_each_member's_sign": {"agree": 2, "disagree": 0}, "on_each_pair's_order": {"agree": 1, "disagree": 0}, "mean_difference": -0.285, "mean_absolute_difference_as_percent_of_the_mean_size": 14.8, "mean_absolute_difference_in_changes_between_members_as_percent_of_their_mean_size": 54.8}, "ωB97M-V against RPA+rSE": {"on_each_member's_sign": {"agree": 2, "disagree": 0}, "on_each_pair's_order": {"agree": 1, "disagree": 0}, "mean_difference": -0.16, "mean_absolute_difference_as_percent_of_the_mean_size": 8.3, "mean_absolute_difference_in_changes_between_members_as_percent_of_their_mean_size": 38.7}}}]}